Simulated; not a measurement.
{"property": "local vibrational modes of a defect", "host": "Hf₀.₅Zr₀.₅O₂ in hafnia's polar orthorhombic form, with Hf and Zr in alternate (001) planes", "formula": "HfZrO4", "defect": "N on a site of O paired with Y on a site of Zr", "symbol": "N_O–Y_Zr", "charge": "+2", "space_group_of_the_host": "Pc", "series": ["Local modes of N on a site of O paired with another defect, in Hf₀.₅Zr₀.₅O₂ in hafnia's polar orthorhombic form, with Hf and Zr in alternate (001) planes", "Local modes of N_O–Y_Zr in Hf₀.₅Zr₀.₅O₂ in hafnia's polar orthorhombic form, with Hf and Zr in alternate (001) planes, by charge", "Local modes of N_O–Y_Zr(+2) across hosts"], "method": "Every value is calculated by DFT, and not measured, in the plane-wave PAW program VASP 6.6.1, and is in the meta-GGA r²SCAN unless it's under another method's name. The cell has 96 sites, on the lattice of r²SCAN in our DFT code, with one mean-value k-point, a cutoff of 500 eV and the PAW files Hf_sv_GW, N_GW_new, O_GW_new, Y_sv and Zr_sv_GW. Its charge has a uniform background, and its forces no correction for that. Each run began with a rough one in PBEsol, from neutral atoms, whose mismatch in charge can set off a BRMIX warning there. The form and spin that it starts from were the lowest at this charge in HSE06, in a search of many sites, shapes and spins in our DFT code, on an earlier build, in which this charge is stable for some Fermi levels. That leaves out states whose carrier spreads into the host's bands. Such a search misses a lower form in about 4% of cases. r²SCAN relaxed that start, and moved the light atom (N#1) by ±0.02 Å along three axes. The other force constants began as the perfect supercell's in r²SCAN, with guessed springs for new bonds. Those that a local mode needs were then calculated, by further moves along it, until at least 95% of it lay along calculated moves. That analysis is by our own code. To compare methods, the screened hybrid HSE06 and the GGAs PBEsol and RPBE were each set to relax the defect in that cell, and to move it there along the highest of those modes, up to three (only the highest of a degenerate set), allowing for a small change in their shape. All keep that one lattice. Each method's own would change its values. There is no dispersion term, spin–orbit coupling, temperature or zero-point expansion of the lattice.", "lab_check": "For modes of heavier atoms, r²SCAN passed a check against 45 measured lines in semiconductors, with none in an oxide. It found no mode for one. Its harmonic values of the rest were 2.0% off on average and 9% at worst, and its changes between defects in one host were 8% off, with the right sign in 269 of the 270 that were over 3%. HSE06 was about 2% off, and PBEsol and RPBE 3 to 4% too low. Over both H and heavier atoms, 45 isotope shifts were 4.6% off. Most of the measured lines were read in abstracts, reviews and tables, and no mode in a gap of the host's bands was among them.", "known_error": "In 95 defects in oxides, nitrides and other crystals with wide gaps, a cell of about twice this size changed local modes by 0.5% on average and 2.6% at most, but for one that relaxed otherwise. A 2×2×2 k-mesh changed those of about 120 defects by 0.2% on average and 3% at most. Harder PAW files at 950 eV changed 115 defects' modes by 0.5% on average and 7% at most. Moving every atom changed three defects' by at most 0.2%. A mode near a band's edge can count as local in one cell and not in another, and one can be missed if it's weakly localised, above all in a gap, or if it lies mostly on a displaced neighbour. Under 1,000 cm⁻¹ HSE06's values, which come from its forces, are now and then rough. ", "definitions": "A local mode here lies outside the perfect crystal's phonon bands (over 1% above their top, or in a gap and 2.5% clear of them), and has at least 30% of its kinetic energy on the light atoms and their neighbours. The defect's other atoms may have modes of their own, which are given apart, and only where they were calculated and lie over 2% above the bands. The point group is that of the atoms within about 3 Å of the defect, to 0.05 Å. Modes that it makes degenerate are given as one, at their mean, since the cell's shape and its k-points can split them, and can lower the point group too. Wavenumbers are harmonic unless they're called anharmonic, and are for each element's commonest isotope. Whether a mode shows in infrared absorption or Raman scattering isn't calculated. A light atom's force constants and own wavenumbers are with every other atom held, along its three principal axes, and aren't lines of a spectrum. Its quartiles are those of the wavenumbers among which its kinetic energy along that axis is shared once all atoms move. Inside the host's bands these are rough, since they rest mostly on the perfect crystal's force constants, and are no sharp lines. A small v is a vacancy.", "notes": ["In the search r²SCAN preferred a somewhat different structure, so in r²SCAN this one may be metastable."], "structure_in_r²SCAN": {"shape": "One N lies between the sites, with 2 O at 1.46 to 1.48 Å and 2 Hf at 2.11 to 2.28 Å. One Y lies on a 7-fold site of Zr, with 7 O at 2.14 to 2.98 Å. A 3-fold site of O is empty, 1.16 Å from the N and 2.26 Å from the Y. Those two atoms are 3.36 Å apart.", "point_group": "C1", "atoms_Å": {"N#1": "0.000 0.000 0.000", "O#2": "-0.402 0.264 1.383", "O#3": "-1.299 -0.219 -0.665", "Hf#4": "-1.081 1.807 -0.097", "Hf#5": "1.727 -1.483 -0.030", "Y#6": "1.429 1.410 -2.689"}, "largest_force_left_eV/Å": 0.008}, "electrons_in_r²SCAN": {"net_spin_μB": 0, "least_gap_within_one_spin_at_the_k_point_eV": 3.99, "energies_of_other_net_spins_above_it_unrelaxed_eV": {"2 μB": 3.78}}, "top_of_the_host's_phonon_bands_in_r²SCAN": "784 cm⁻¹, from the force constants of a perfect cell of 144 sites. Those lack the long-range field of the longest longitudinal optical waves, which may lie higher, or in a gap. Without that field a gap among the optical bands can also close, and a mode in it then isn't listed.", "local_modes": [{"r²SCAN_wavenumber_cm⁻¹": 937, "degeneracy": 1, "lies": "20% above the host's phonon bands", "shares_of_its_kinetic_energy": {"N#1": 0.66, "O#2": 0.19, "O#3": 0.13}, "moves_for_a_longest_of_1": {"N#1": "0.90 -0.27 -0.35", "O#2": "-0.27 -0.04 0.43", "O#3": "-0.40 -0.09 -0.07"}, "changes_of_bonds_with_those_moves": {"N#1–O#2": 1.1, "N#1–O#3": 0.99, "N#1–Hf#4": 0.69, "N#1–Hf#5": -0.87}, "isotopes_in_r²SCAN": [{"change": "¹⁵N in place of ¹⁴N at N#1", "wavenumber_cm⁻¹": 916, "shift_cm⁻¹": -20.5}], "by_method_cm⁻¹": {"r²SCAN": 937, "HSE06": 998, "PBEsol": 937, "RPBE": 913}, "methods'_range_as_%_of_their_mean": 9.0}], "light_atoms_in_r²SCAN": [{"atom": "N#1", "neighbours_Å": {"O#2": 1.464, "O#3": 1.476, "Hf#4": 2.108, "Hf#5": 2.277}, "principal_axes": [{"axis": "-0.86 0.44 0.25", "force_constant_eV/Å²": 33.7, "own_wavenumber_cm⁻¹": 809, "quartiles_cm⁻¹": [640, 940, 940]}, {"axis": "-0.24 -0.79 0.57", "force_constant_eV/Å²": 17.0, "own_wavenumber_cm⁻¹": 575, "quartiles_cm⁻¹": [390, 640, 670]}, {"axis": "0.45 0.43 0.78", "force_constant_eV/Å²": 15.3, "own_wavenumber_cm⁻¹": 544, "quartiles_cm⁻¹": [270, 630, 690]}]}], "bonds_by_method_Å": {"mean from N#1 to O#2 and O#3": {"r²SCAN": 1.47, "HSE06": 1.444, "PBEsol": 1.46, "RPBE": 1.479}}, "host_crystal": {"primitive_cell_Å": ["0.0000 5.0511 0.0000", "-0.0077 0.0000 5.0781", "5.2654 0.0000 -0.0080"], "supercell_matrices": {"96 sites": [[0, 0, 2], [1, 2, 0], [-2, 0, 1]]}}, "run_times": ["r²SCAN relaxation, force constants and local modes, in VASP, in the small cell (96 atoms): 2,685 s on 16 vCPUs (AMD EPYC).", "HSE06 relaxation and displacements, in VASP, in the small cell (96 atoms): 6,732 s on 32 vCPUs (AMD EPYC).", "PBEsol relaxation and displacements, in VASP, in the small cell (96 atoms): 968 s on 16 vCPUs (Intel Xeon).", "RPBE relaxation and displacements, in VASP, in the small cell (96 atoms): 1,345 s on 16 vCPUs (AMD EPYC).", "r²SCAN single point at another spin, in VASP, in the small cell (96 atoms): 493 s on 16 vCPUs (AMD EPYC)."]}